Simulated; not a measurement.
{"subject": "A substitution in water: the Si–O bond of Si(OH)₃–OH, attacked in water by H₃O⁺ (hydrolysis), with no further water molecules", "context": "The molecule can be a dissolved product of etching. The etchant is met in acid baths. Clusters and etchants are crossed systematically, so this needn't be a workable etch, and one step's rate isn't a film's etch rate.", "cluster_smiles": "O[Si:1](O)(O)[OH:2]", "etchant_smiles": "[OH3+:3]", "numbered_atoms": "1 is the centre, 2 leaves it, and 3 or an atom like it attacks. Protons on N, O, S and halogens are free to move, so the names are of the starting forms.", "total_charge": 1, "method": {"search": "A learned potential (OrbMol-v2), with a correction for the solvent that we fitted to DFT, searched at random for the complexes, intermediates and saddles, with protons passing directly or by way of the other molecules. It kept only paths on which the named etchant breaks the named bond, though a water may bind the centre too, and which leave the cluster's other bonds whole. So an attack by another of the molecules, on another bond or on a capping group may be faster. Most of that search ran on a quicker network that we taught to copy the potential, which then refined the lowest. All structures are closed shells, so no path by way of radicals, or of the solid's own electrons and holes, was searched.", "structures_and_vibrations": "B3LYP-D4 in PySCF, in a C-PCM continuum of water with SMD's radii (but at least 2 Å for metals), then converged the lowest candidates, followed each saddle downhill to both its ends by relaxations in short steps, and gave the vibrations, by differences of its forces. Its basis is def2-SVP on H to F, and def2-TZVP on heavier atoms without the main groups' f functions, with diffuse functions on N, chalcogens and halogens. Every structure, vibration and energy here is from DFT or beyond. ", "energies": "Final energies are single points by PySCF, in the def2-TZVPD basis with density fitting, in SMD's continuum of water at 25 °C, with SMD18's radii for Br and I and at least 2 Å for each metal. Elements past Kr have def2's scalar-relativistic core potentials, and there is no other relativity, no spin–orbit coupling and no counterpoise correction. The second continuum is C-PCM, with 1.2 times the van der Waals radii (1.32 Å for H, and at least 2.4 Å for metals) and no surface tensions. The values in a vacuum are on the same structures. There most ions with two or more negative charges don't bind their last electrons, which only the basis holds in. CCSD(T) is a composite estimate of its basis limit in a vacuum, with ωB97M-V's solvation energy added: Hartree–Fock in quadruple zeta, MP2's correlation extrapolated from triple and quadruple zeta (both by PySCF), and Psi4's DLPNO-CCSD(T) less its local MP2 in triple zeta, with its normal cut-offs, but for a tight one on pairs and looser ones on triples. The bases are jun-cc-pV(n+d)Z for H, B to F and Al to Cl, cc-pwCVnZ for the d block, and aug-cc-pwCVnZ less its highest diffuse shell for the heavier p block, with core potentials from Cu on. The d block's outer cores and the heavier p block's d shells are correlated, and other cores are frozen. On 14 small reactions of ours, the local approximation was 0.014 eV (0.6% of their mean size) from canonical CCSD(T) on average, and at most 0.04 eV (3%), and bound every complex a little too weakly.", "charges_and_bond_orders": "Charges, Wiberg's bond orders (both in intrinsic atomic orbitals) and frontier levels are ωB97M-V's in SMD. Atoms are numbered by their lines in that point's own structure, and angles are in degrees.", "free_energies": "A free energy adds to each method's energy the zero-point and thermal terms of a rigid rotor and harmonic oscillator, with Grimme's free-rotor entropy for soft modes, at 1 mol/L. Each state is the lowest arrangement that was found for it, with no symmetry number or entropy of conformers, so values are for one bond. Changes of conformer and of hydrogen bonds, the moves of protons away from an intermediate's centre or within the reactants' and products' complexes, and a metal's uptake of water are all taken to be fast.", "barriers_and_rates": "The barrier is the largest rise in free energy along the path, from the separate reactants, their complex, or any intermediate that is reached before that rise's top. B3LYP-D4, with estimated thermal terms, judges which minima off the path are so reached. But where such a minimum seemed deep enough to raise the barrier, and its way in lay within about 30 kJ/mol of that top, ωB97M-V at 25 °C settles it for all methods. Every method's barrier is along the path that is lowest by ωB97M-V, which needn't be its own lowest. Rates are Eyring's, with no tunnelling or recrossing. The continuum is that of pure water at 25 °C at every temperature, which is a rough stand-in for a hot or concentrated bath, and its own entropy is counted in the energy. Bringing molecules together costs a gas's entropy here, so a barrier from the separate reactants probably grows too fast with temperature, by roughly 15 kJ/mol in 100 K, and these rates give no reliable activation energy."}, "known_errors": "These calculations missed their check against measurements, in every method. On 31 measured rates of molecules in water, ωB97M-V's barriers are 13 kJ/mol (17%) off on average, which is over a hundredfold in rate. It orders 49 of 53 clearly different pairs of molecules' rates rightly, but its differences are about as far off as the measured ones are large. Against 19 etch rates of Si, Ge and their compounds, each taken as one site's barrier, it's 27 kJ/mol (30%) off, and orders only 16 of 21 clear pairs rightly, so it doesn't predict selectivities. Its 22 activation energies are 30 kJ/mol (51%) too low on average. No molecule tested an oxidation, fluoride's attack on Si, or any bond of Si or Ge but Si–O, and nothing tested HfO₂, ZrO₂, a low-k film or any III–V compound but AlN. For Si–O bonds, ωB97M-V's barriers are 13 kJ/mol (19%) too high on average for four methylsiloxanes with H₃O⁺ and OH⁻, but 30 (30%) too low against six etch rates of silica. The continuum alone hydrates a small ion too weakly, so with few waters the separate reactants lie too high, by tens of kJ/mol where there are none, and the levels above them are too low. The barrier can still be much higher, with so little water to carry a proton or hydrate the group that leaves. Water's own path also runs in such a bath, so a barrier above water's doesn't mean that this etchant slows the step. In our own tests, three new searches in place of the one, with an earlier and less thorough way of following them up, moved 102 barriers by 4 kJ/mol (6%) on average, 13 of them by over 10, and by at most 26. Converging and vibrating the structures again in a triple-zeta basis on every atom moved 21 smaller cases' barriers by 1.2 kJ/mol (1.4%) on average, and by at most 4. The forces leave out the grid's response. Adding it, on a finer grid, moved 34 structures' free energies by 0.3 kJ/mol on average (0.4% of a typical barrier), and by at most 3.", "separate_reactants": {"about": "The zero of every level is the cluster alone at 1 mol/L, and the etchant together with its waters at 1 mol/L, each in the continuum.", "cluster": {"centre": "Si2", "centre's_charge": 1.97, "centre's_neighbours": [{"atoms": "Si2–O5", "group": "OH, which leaves", "length_ang": 1.635, "bond_order": 0.75, "charge": -0.92, "hydrogen_bonds_accepted": 0}, {"atoms": "Si2–O1", "group": "OH", "length_ang": 1.635, "bond_order": 0.75, "charge": -0.92, "hydrogen_bonds_accepted": 0, "angle_from_the_leaving_atom": 114}, {"atoms": "Si2–O3", "group": "OH", "length_ang": 1.635, "bond_order": 0.75, "charge": -0.92, "hydrogen_bonds_accepted": 0, "angle_from_the_leaving_atom": 101}, {"atoms": "Si2–O4", "group": "OH", "length_ang": 1.635, "bond_order": 0.75, "charge": -0.92, "hydrogen_bonds_accepted": 0, "angle_from_the_leaving_atom": 114}], "highest_filled_eV": -11.397, "lowest_empty_eV": 0.559}, "etchant_with_its_waters": {"molecules": "H₃O⁺", "highest_filled_eV": -15.674}}, "mechanism": "associative: the centre takes a new group, and the bond breaks afterwards", "lowest_path_found": [{"point": "the reactants' complex", "molecules": "SiH₄O₄ + H₃O⁺", "free_energy_at_25_C_kJ_per_mol": {"ωB97M-V": -1.1, "PBE0-D3(BJ)": -7.8, "r²SCAN-D4": -6.6, "LC-ωPBE-D3(BJ)": -3.4, "CCSD(T)": 1.4, "ωB97M-V in C-PCM": -12.8}, "energy_without_thermal_terms_by_ωB97M-V_kJ_per_mol": -36.0, "centre": "Si2", "centre's_charge": 1.98, "centre's_neighbours": [{"atoms": "Si2–O5", "group": "OH, which leaves", "length_ang": 1.662, "bond_order": 0.66, "charge": -0.84, "hydrogen_bonds_accepted": 1}, {"atoms": "Si2–O1", "group": "OH", "length_ang": 1.625, "bond_order": 0.77, "charge": -0.91, "hydrogen_bonds_accepted": 0, "angle_from_the_leaving_atom": 112}, {"atoms": "Si2–O3", "group": "OH", "length_ang": 1.626, "bond_order": 0.77, "charge": -0.91, "hydrogen_bonds_accepted": 0, "angle_from_the_leaving_atom": 100}, {"atoms": "Si2–O4", "group": "OH", "length_ang": 1.625, "bond_order": 0.77, "charge": -0.91, "hydrogen_bonds_accepted": 0, "angle_from_the_leaving_atom": 112}]}, {"point": "saddle 1", "what": "Between the two ends of its descents, Si2–O6 forms.", "unstable_mode_per_cm": "68i", "that_mode_mostly_changes": ["Si2–O6"], "free_energy_at_25_C_kJ_per_mol": {"ωB97M-V": 45.1, "PBE0-D3(BJ)": 44.6, "r²SCAN-D4": 45.2, "LC-ωPBE-D3(BJ)": 46.3, "CCSD(T)": 48.2, "ωB97M-V in C-PCM": 26.3}, "energy_without_thermal_terms_by_ωB97M-V_kJ_per_mol": 13.1, "centre": "Si2", "centre's_charge": 1.99, "centre's_neighbours": [{"atoms": "Si2–O5", "group": "OH₂, which leaves", "length_ang": 1.755, "bond_order": 0.49, "charge": -0.66, "hydrogen_bonds_accepted": 0}, {"atoms": "Si2–O1", "group": "OH", "length_ang": 1.609, "bond_order": 0.8, "charge": -0.9, "hydrogen_bonds_accepted": 0, "angle_from_the_leaving_atom": 102}, {"atoms": "Si2–O3", "group": "OH", "length_ang": 1.609, "bond_order": 0.81, "charge": -0.91, "hydrogen_bonds_accepted": 0, "angle_from_the_leaving_atom": 97}, {"atoms": "Si2–O4", "group": "OH", "length_ang": 1.61, "bond_order": 0.81, "charge": -0.9, "hydrogen_bonds_accepted": 0, "angle_from_the_leaving_atom": 106}, {"atoms": "Si2–O6", "group": "OH₂", "length_ang": 2.926, "bond_order": 0.05, "charge": -0.77, "hydrogen_bonds_accepted": 1, "angle_from_the_leaving_atom": 162}]}, {"point": "intermediate 1", "what": "an adduct", "molecules": "SiH₇O₅⁺", "free_energy_at_25_C_kJ_per_mol": {"ωB97M-V": 24.8, "PBE0-D3(BJ)": 26.1, "r²SCAN-D4": 25.8, "LC-ωPBE-D3(BJ)": 25.2, "CCSD(T)": 28.0, "ωB97M-V in C-PCM": 8.4}, "energy_without_thermal_terms_by_ωB97M-V_kJ_per_mol": -20.5, "centre": "Si2", "centre's_charge": 1.93, "centre's_neighbours": [{"atoms": "Si2–O5", "group": "OH₂, which leaves", "length_ang": 1.925, "bond_order": 0.38, "charge": -0.67, "hydrogen_bonds_accepted": 0}, {"atoms": "Si2–O1", "group": "OH", "length_ang": 1.638, "bond_order": 0.76, "charge": -0.91, "hydrogen_bonds_accepted": 0, "angle_from_the_leaving_atom": 94}, {"atoms": "Si2–O3", "group": "OH", "length_ang": 1.636, "bond_order": 0.75, "charge": -0.91, "hydrogen_bonds_accepted": 0, "angle_from_the_leaving_atom": 86}, {"atoms": "Si2–O4", "group": "OH", "length_ang": 1.636, "bond_order": 0.75, "charge": -0.91, "hydrogen_bonds_accepted": 0, "angle_from_the_leaving_atom": 91}, {"atoms": "Si2–O6", "group": "OH₂", "length_ang": 1.894, "bond_order": 0.39, "charge": -0.67, "hydrogen_bonds_accepted": 0, "angle_from_the_leaving_atom": 178}]}, {"point": "saddle 2", "what": "Between the two ends of its descents, Si2–O5 breaks.", "unstable_mode_per_cm": "71i", "that_mode_mostly_changes": ["Si2–O5"], "free_energy_at_25_C_kJ_per_mol": {"ωB97M-V": 44.4, "PBE0-D3(BJ)": 44.0, "r²SCAN-D4": 44.7, "LC-ωPBE-D3(BJ)": 46.0, "CCSD(T)": 47.4, "ωB97M-V in C-PCM": 25.9}, "energy_without_thermal_terms_by_ωB97M-V_kJ_per_mol": 12.4, "centre": "Si2", "centre's_charge": 1.99, "centre's_neighbours": [{"atoms": "Si2–O5", "group": "OH₂, which leaves", "length_ang": 2.906, "bond_order": 0.05, "charge": -0.77, "hydrogen_bonds_accepted": 1}, {"atoms": "Si2–O1", "group": "OH", "length_ang": 1.609, "bond_order": 0.81, "charge": -0.91, "hydrogen_bonds_accepted": 0, "angle_from_the_leaving_atom": 66}, {"atoms": "Si2–O3", "group": "OH", "length_ang": 1.608, "bond_order": 0.8, "charge": -0.9, "hydrogen_bonds_accepted": 0, "angle_from_the_leaving_atom": 90}, {"atoms": "Si2–O4", "group": "OH", "length_ang": 1.61, "bond_order": 0.8, "charge": -0.9, "hydrogen_bonds_accepted": 0, "angle_from_the_leaving_atom": 81}, {"atoms": "Si2–O6", "group": "OH₂", "length_ang": 1.758, "bond_order": 0.49, "charge": -0.66, "hydrogen_bonds_accepted": 0, "angle_from_the_leaving_atom": 166}]}, {"point": "the products' complex", "molecules": "SiH₄O₄ + H₃O⁺", "free_energy_at_25_C_kJ_per_mol": {"ωB97M-V": -0.5, "PBE0-D3(BJ)": -7.1, "r²SCAN-D4": -6.0, "LC-ωPBE-D3(BJ)": -2.9, "CCSD(T)": 1.9, "ωB97M-V in C-PCM": -12.2}, "energy_without_thermal_terms_by_ωB97M-V_kJ_per_mol": -35.7, "centre": "Si2", "centre's_charge": 1.98, "centre's_neighbours": [{"atoms": "Si2–O5", "group": "OH₃, which leaves", "length_ang": 3.74, "bond_order": 0, "charge": -0.54, "hydrogen_bonds_accepted": 0}, {"atoms": "Si2–O1", "group": "OH", "length_ang": 1.625, "bond_order": 0.77, "charge": -0.91, "hydrogen_bonds_accepted": 0}, {"atoms": "Si2–O3", "group": "OH", "length_ang": 1.626, "bond_order": 0.77, "charge": -0.91, "hydrogen_bonds_accepted": 0}, {"atoms": "Si2–O4", "group": "OH", "length_ang": 1.625, "bond_order": 0.77, "charge": -0.91, "hydrogen_bonds_accepted": 0}, {"atoms": "Si2–O6", "group": "OH", "length_ang": 1.662, "bond_order": 0.66, "charge": -0.84, "hydrogen_bonds_accepted": 1}]}], "barrier": {"at_25_C_kJ_per_mol": {"ωB97M-V": 46.2, "PBE0-D3(BJ)": 52.3, "r²SCAN-D4": 51.8, "LC-ωPBE-D3(BJ)": 49.8, "CCSD(T)": 48.2, "ωB97M-V in C-PCM": 39.1}, "range_over_the_methods_kJ_per_mol": 13.2, "that_range_as_percent_of_ωB97M-V's_barrier": 29, "by_ωB97M-V_it_runs": "from the reactants' complex to saddle 1", "its_parts_by_ωB97M-V_kJ_per_mol": {"energy_in_a_vacuum": 8.5, "the_continuum": 40.6, "zero_point_energy": -3.2, "thermal_enthalpy": 0.8, "minus_T_times_entropy": -0.6}, "the_same_rise_by_the_structures'_B3LYP-D4_kJ_per_mol": 52.6}, "rates": [{"celsius": 25, "barrier_by_ωB97M-V_kJ_per_mol": 46.2, "log10_of_the_rate_per_second_with_1_mol_per_L_of_etchant": {"ωB97M-V": 4.7, "PBE0-D3(BJ)": 3.6, "r²SCAN-D4": 3.7, "LC-ωPBE-D3(BJ)": 4.1, "CCSD(T)": 4.4, "ωB97M-V in C-PCM": 5.9}, "log10_of_the_dilute_rate_constant_from_the_separate_reactants_by_ωB97M-V_L_per_mol_s": 4.9}, {"celsius": 80, "barrier_by_ωB97M-V_kJ_per_mol": 50.9, "log10_of_the_rate_per_second_with_1_mol_per_L_of_etchant": {"ωB97M-V": 5.3, "PBE0-D3(BJ)": 5.2, "r²SCAN-D4": 5.3, "LC-ωPBE-D3(BJ)": 5.2, "CCSD(T)": 4.9, "ωB97M-V in C-PCM": 7.2}}, {"celsius": 160, "barrier_by_ωB97M-V_kJ_per_mol": 59.0, "log10_of_the_rate_per_second_with_1_mol_per_L_of_etchant": {"ωB97M-V": 5.8, "PBE0-D3(BJ)": 5.9, "r²SCAN-D4": 5.8, "LC-ωPBE-D3(BJ)": 5.7, "CCSD(T)": 5.5, "ωB97M-V in C-PCM": 8.1}}], "starts_in_the_search": 13108, "series": ["Si–OH, with OH or OSiH₃ on the centre, in which what changes is the number of OSiH₃ groups on the centre", "Si–OH, with OH or F on the centre, in which what changes is the number of F groups on the centre", "Si(OH)₃ bound to a precursor's leftover group, in which what changes is the group that leaves", "Si–OH, with OH or CH₃ on the centre, in which what changes is the number of CH₃ groups on the centre", "Si(OH)₃–OH with each etchant"], "structures_ang": {"the separate cluster": ["O -0.570 -1.533 0.011", "Si 0.000 -0.001 0.001", "O -1.111 1.107 -0.460", "O 1.263 -0.134 -1.029", "O 0.416 0.558 1.480", "H -1.345 -1.737 0.555", "H -1.536 1.007 -1.324", "H 1.793 0.654 -1.218", "H 1.091 0.079 1.984"], "the reactants' complex": ["O 2.109 1.190 -0.568", "Si 0.553 0.747 -0.719", "O 0.293 -0.627 -1.548", "O -0.132 2.079 -1.349", "O -0.116 0.327 0.744", "O -1.241 -1.814 1.342", "H 2.752 0.565 -0.200", "H 0.559 -0.693 -2.478", "H -1.078 2.079 -1.559", "H -0.078 0.947 1.491", "H -0.765 -0.900 1.100", "H -2.129 -1.629 1.707", "H -0.726 -2.271 2.037"], "saddle 1": ["O -0.945 1.207 0.689", "Si -0.501 0.002 -0.280", "O 0.043 -1.372 0.357", "O 0.229 0.584 -1.591", "O -2.056 -0.599 -0.827", "O 2.048 0.249 1.137", "H -0.293 1.865 0.981", "H 0.900 -1.235 0.818", "H 0.631 -0.007 -2.249", "H -2.726 -0.049 -1.282", "H 2.213 0.523 2.052", "H 2.917 0.266 0.708", "H -2.461 -1.434 -0.514"], "intermediate 1": ["O -0.605 -1.212 -0.842", "Si 0.020 -0.012 0.081", "O -0.992 0.959 0.924", "O 1.642 0.183 0.165", "O -0.102 1.308 -1.315", "O 0.176 -1.256 1.499", "H -1.007 -0.985 -1.695", "H -1.248 0.681 1.816", "H 2.043 0.931 -0.302", "H -0.929 1.815 -1.410", "H 0.245 1.132 -2.208", "H -0.308 -2.101 1.437", "H 1.066 -1.444 1.851"], "saddle 2": ["O 1.217 0.400 -0.758", "Si -0.301 0.418 -0.225", "O -1.245 -0.577 -1.066", "O -0.568 0.558 1.356", "O 1.233 -1.862 0.720", "O -0.863 2.009 -0.718", "H 1.702 -0.392 -0.441", "H -2.153 -0.772 -0.785", "H -0.177 -0.089 1.966", "H 1.753 -1.969 1.532", "H -0.529 2.842 -0.324", "H 1.153 -2.757 0.353", "H -1.221 2.192 -1.611"], "the products' complex": ["O -1.493 0.711 1.876", "Si -0.167 0.115 1.149", "O 0.923 1.224 0.672", "O 0.370 -0.969 2.235", "O 0.411 0.031 -2.545", "O -0.517 -0.589 -0.314", "H -2.019 1.393 1.431", "H 1.314 1.830 1.321", "H 1.177 -1.473 2.051", "H 1.293 -0.377 -2.655", "H 0.014 -0.248 -1.606", "H -1.142 -1.332 -0.359", "H -0.164 -0.316 -3.256"]}, "run_times": ["search by a learned potential (OrbMol-v2) plus a model of solvation (13 atoms): 848 s on 16 vCPUs (AMD EPYC).", "convergence of saddles, with the descents to their ends, by B3LYP-D4 in C-PCM water, in PySCF, 2 runs (13 atoms): 231 to 329 s each on 4 vCPUs (AMD EPYC, Intel Xeon).", "relaxation of the lowest candidates by B3LYP-D4 in C-PCM water, in PySCF, 7 runs (3 to 13 atoms): 15 to 237 s each on 4 vCPUs (AMD EPYC).", "vibrations by B3LYP-D4 in C-PCM water, in PySCF, 8 runs (3 to 13 atoms): 7 to 343 s each on 4 vCPUs (AMD EPYC, Intel Xeon).", "search by a learned potential (OrbMol-v2) plus a model of solvation, 3 runs (3 to 9 atoms): 10 to 208 s each on 4 vCPUs (AMD EPYC).", "def2-TZVPD single points in PySCF, in four functionals in SMD water, and in ωB97M-V also in C-PCM and a vacuum, 8 runs (3 to 13 atoms): 18 to 196 s each on 4 vCPUs (AMD EPYC, Intel Xeon)."]}